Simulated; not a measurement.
{"material": "Cmcm AgCuS(001) on R-3m RbNdSe₂(0001)", "family": "junctions of semiconductors and insulators", "design": {"substrate": "RbNdSe2", "film": "AgCuS", "fit": 1}, "method": "One abrupt interface between two stoichiometric slabs in vacuum, at 0 K, with the film strained to the substrate. Indices are on the axes of each space group's standard setting. Each crystal was relaxed beforehand in r²SCAN+rVV10 in VASP. The learned potential PET-MAD ranked its faces and endings, and with D3 chose the arrangement, and but for magnetic metals and some other magnets set the film's thinning and inner displacements and each slab's far face, which DFT holds as they are. r²SCAN+rVV10 in our DFT code (PAW, 480 eV, dipole correction) relaxed up to 6 Å on each side of the interface, and the same atoms of each slab alone, for up to three pairs of endings. The values are those of the pair with the highest work of separation less the cost of its two cuts, which is the potential's less what the bare slabs gain in DFT. Band edges are those of the unstrained bulk crystals in HSE06, plus any spin–orbit shift from r²SCAN in VASP, lined up by the atoms' potentials in each slab's middle, and followed to the interface along any field there.", "check_against_measurements": {"summary": "The valence offsets were compared with published measurements on 103 pairs, whatever face was measured, and the conduction offsets on 40, many of them derived from measured gaps. They were 0.91 and 0.93 eV off (root mean square). Half of the valence offsets were within 0.38 eV, but 19 missed by over 1 eV, and the worst by 3.9 eV. Sorted afterwards, those with a face that is said to be made neutral by a partly filled plane, or with a warning of a field, did no better than predicting no change, and those with a gap of over 6 eV were about 1.2 eV off. The work and the dipole are unchecked. About a fifth of the library was added after this comparison: most of its magnets, ordered alloys and semimetals, every crystal of over 24 atoms, and those with Pr, Nd or a noble gas.", "properties": {"valence offset": {"bar": "missed, with a mean error in a change of 0.92 eV, against a bar of 0.35 and 1.76 for predicting no change", "least_change_taken_as_resolved": "0.95 eV"}, "conduction offset": {"bar": "missed, with a mean error in a change of 0.70 eV, against a bar of 0.35 and 1.42 for predicting no change", "least_change_taken_as_resolved": "0.95 eV"}}}, "warnings": ["The 4f electrons of Nd are held in the core, as for a trivalent atom, by pslibrary's PAW files with an added f projector that was set by agreement with VASP.", "In real RbNdSe₂, 4f levels can lie inside this gap, which may then be narrower, and neither code has them.", "Nothing tests how far the two crystals would react in time, or whether this interface could be grown. Other faces, endings or oxygen contents can give very different values."], "caution": "Some of these results are doubtful; see the notes after them.", "substrate": {"formula": "RbNdSe2", "space_group": "R-3m", "lattice_lengths_A": [4.344, 4.344, 23.773], "face": "(0001)", "cells_in_the_ending": 2, "outer_planes_before_relaxing": "Rb, Se₂ at 2.4 Å", "on_the_relaxed_bare_face": "each element's outermost atom lies at a depth of 0.0 Å for Rb, 2.1 Å for Se and 3.7 Å for Nd", "hse06_gap_eV": 2.51, "r2scan_rvv10_gap_without_spin_orbit_coupling_eV": 2.18, "spin_orbit_coupling_included": true, "bare_ionisation_energy_eV": 2.08, "bare_electron_affinity_eV": -0.43}, "film": {"formula": "AgCuS", "space_group": "Cmcm", "lattice_lengths_A": [3.934, 6.718, 8.112], "face": "(001)", "cells_in_the_ending": 4, "outer_planes_before_relaxing": "Cu₄S₃, Ag₄ at 2.0 Å", "on_the_relaxed_bare_face": "each element's outermost atom lies at a depth of 0.0 Å for S, 0.9 Å for Cu and 1.4 Å for Ag", "note": "The lattice lengths are the unstrained crystal's, and the bare levels the strained film's.", "hse06_gap_eV": 1.13, "r2scan_rvv10_gap_without_spin_orbit_coupling_eV": 0.47, "spin_orbit_coupling_included": true, "bare_ionisation_energy_eV": 5.45, "bare_electron_affinity_eV": 4.33}, "fit": "8 cells of AgCuS(001) on 6 of RbNdSe₂(0001), with [1-10] along [1-100], in 98.0 Å² and 216 atoms; the film is strained by −3.0% and −4.4% in the plane and +3.1% along its normal", "values": {"valence_offset_eV": -0.54, "conduction_offset_eV": -1.92, "work_of_separation_J_per_m2": 0.39, "shortest_distance_across_A": 3.26, "interface_dipole_eV": 2.84, "alignment": "staggered (type II), with the lower conduction edge in AgCuS and the higher valence edge in RbNdSe₂"}, "standard_errors": {"valence_offset_eV": 0.09, "conduction_offset_eV": 0.09, "interface_dipole_eV": 0.29, "shortest_distance_across_A": 0.01}, "definitions": {"valence_offset_eV": "The film's valence edge less the substrate's.", "conduction_offset_eV": "The film's conduction edge less the substrate's.", "work_of_separation_J_per_m2": "The energy to part the interface into two relaxed slabs, with the film still strained.", "shortest_distance_across_A": "The shortest distance between an atom of the substrate and one of the film.", "interface_dipole_eV": "How far joining raises the film's levels against the substrate's, from where a common vacuum level puts them.", "standard_errors": "Rough allowances for tied endings, a field in a slab, charge in r²SCAN's bands or a semimetal's gap on the k-mesh. They aren't statistical, and leave out the method's own error."}, "search": ["the learned potential PET-MAD, with D3's dispersion, relaxed 48 placings of 3 pairs of endings, and has a work of separation of 0.54 J/m² for this one", "RbNdSe₂(0001) is made neutral by a partly filled outer plane, and ends, before relaxing and in 2 cells of its face, in Rb, Se₂ at 2.4 Å", "AgCuS(001) is made neutral by a partly filled outer plane, and ends, before relaxing and in 4 cells of its face, in Cu₄S₃, Ag₄ at 2.0 Å", "the potential has no spin, and was given La in place of Nd"], "other_endings": ["in the same DFT with AgCuS ending in Cu₂S₂, Ag₄ at 2.0 Å, which ranks 0.02 J/m² behind: valence offset −0.72 eV, conduction offset −2.10 eV, dipole +2.26 eV and work of separation 0.39 J/m², with a bare ionisation energy of 5.07 eV for AgCuS and S–Rb nearest across (its joined cell's furthest atom, of Ag, moved 2.78 Å; less sure, for next to no gap in the joined cell, states deep in a bare slab's gap, a rearranged joined cell and a rearranged bare slab)", "in the same DFT with AgCuS ending in S, Ag₄ at 2.0 Å, which ranks 0.04 J/m² behind: valence offset −0.61 eV, conduction offset −1.99 eV, dipole +3.12 eV and work of separation 0.38 J/m², with a bare ionisation energy of 5.81 eV for AgCuS and S–Rb nearest across (its joined cell's furthest atom, of S, moved 2.24 Å; less sure, for next to no gap in the joined cell, states deep in a bare slab's gap, a rearranged joined cell, a rearranged bare slab and a slab that may have changed form)", "another pair of endings ties with the first, in this ranking or in the potential's alone, so its values could have come first"], "bonding": "shortest distance across 3.26 Å (S–Rb, the film's atom first); contacts within 1.17 times their covalent radii and 0.7 Å of both atoms' shortest: S–Rb 6.1 per nm² at 3.26–3.78 Å, Cu–Rb 6.1 per nm² at 3.58–3.94 Å, Ag–Rb 3.1 per nm² at 3.77–4.05 Å", "structure": {"cell_A": [[-6.516, -3.762, 0.0], [6.516, -11.286, 0.0], [0.0, 0.0, 64.0]], "symbols": "Rb Se Se Nd Nd Se Se Rb Rb Se Se Nd Nd Se Se Rb Rb Se Se Nd Nd Se Se Rb Rb Se Se Nd Nd Se Se Rb Rb Se Se Nd Nd Se Se Rb Rb Se Se Nd Nd Se Se Rb Rb Se Se Nd Nd Se Se Rb Rb Se Se Nd Nd Se Se Rb Rb Se Se Nd Nd Se Se Rb S Ag Ag Ag Ag Cu S Cu S Cu S Cu S Ag Ag Ag Ag Cu S Cu S Cu S Cu S Ag Ag Ag Ag Cu S Cu S Cu S Cu S Ag Ag Ag Ag Cu S Cu S Cu S Cu S Ag Ag Ag Ag Cu S Cu S Cu S Cu S Ag Ag Ag Ag Cu Cu S Cu S Cu S S Ag Ag Ag Ag Cu S Cu S Cu S Cu S Ag Ag Ag Ag Cu S Cu S Cu S Cu S Ag Ag Ag Ag Cu S Cu S Cu S Cu S Ag Ag Ag Ag Cu S Cu S Cu S Cu S Ag Ag Ag Ag Cu S Cu S Cu S Cu S Ag Ag Ag Ag Cu Cu S Cu S Cu S", "substrate_atoms": 72, "positions_from_the_learned_potential_A": [[-0.03, -7.54, 7.02], [-2.18, -8.78, 9.08], [-0.0, -5.02, 9.05], [2.19, -6.26, 10.7], [-2.19, -6.28, 10.73], [0.0, -7.52, 12.37], [-4.34, -7.52, 12.37], [0.0, -5.02, 14.73], [-2.17, -8.78, 14.73], [-2.17, -6.27, 17.08], [2.17, -6.27, 17.08], [-4.34, -7.52, 18.69], [-0.0, -7.52, 18.69], [0.0, -5.02, 20.3], [-2.17, -8.78, 20.3], [2.17, -6.27, 22.65], [-2.17, -6.27, 22.65], [-0.01, -7.54, 24.94], [-4.32, -7.53, 24.92], [-2.18, -8.79, 26.68], [0.02, -5.01, 26.59], [2.15, -6.29, 28.18], [-2.15, -6.25, 28.23], [0.1, -7.62, 30.48], [-2.2, -3.78, 7.02], [-4.35, -5.02, 9.08], [4.34, -12.54, 9.05], [0.01, -2.5, 10.7], [2.15, -13.8, 10.73], [-2.17, -3.76, 12.37], [-6.52, -3.76, 12.37], [-2.17, -1.25, 14.73], [-4.34, -5.02, 14.73], [-4.34, -2.51, 17.08], [0.0, -2.51, 17.08], [-6.52, -3.76, 18.69], [-2.17, -3.76, 18.69], [-2.17, -1.25, 20.3], [-4.34, -5.02, 20.3], [0.0, -2.51, 22.65], [-4.34, -2.51, 22.65], [-2.17, -3.77, 24.89], [-6.49, -3.77, 24.87], [-4.33, -5.03, 26.6], [4.36, -12.53, 26.56], [0.01, -2.48, 28.13], [2.14, -13.76, 28.11], [-2.2, -3.51, 30.3], [2.14, -11.3, 7.02], [-0.0, -12.54, 9.08], [2.17, -8.78, 9.05], [4.36, -10.02, 10.7], [-0.02, -10.04, 10.73], [2.17, -11.29, 12.37], [-2.17, -11.29, 12.37], [2.17, -8.78, 14.73], [-0.0, -12.54, 14.73], [-0.0, -10.03, 17.08], [4.34, -10.03, 17.08], [-2.17, -11.29, 18.69], [2.17, -11.29, 18.69], [2.17, -8.78, 20.3], [-0.0, -12.54, 20.3], [4.34, -10.03, 22.65], [-0.0, -10.03, 22.65], [2.18, -11.27, 24.88], [4.31, -7.5, 24.91], [-0.02, -12.53, 26.51], [2.17, -8.8, 26.65], [4.38, -10.05, 28.12], [-0.01, -10.11, 28.24], [-0.0, -13.08, 30.61], [0.57, -7.04, 56.98], [-0.61, -13.58, 55.12], [-0.46, -8.83, 55.81], [-3.43, -6.42, 55.18], [2.0, -7.55, 55.11], [1.03, -6.22, 52.84], [2.1, -4.37, 53.5], [0.91, -9.98, 53.39], [2.12, -8.17, 52.65], [-2.17, -8.2, 53.39], [-1.21, -6.25, 52.66], [4.17, -8.29, 53.61], [-1.24, -10.15, 53.98], [-0.37, -11.59, 51.55], [-0.37, -8.62, 51.41], [-3.78, -7.02, 51.27], [3.58, -6.34, 51.55], [1.32, -5.71, 49.16], [0.24, -7.61, 49.15], [1.32, -9.48, 49.16], [0.24, -11.37, 49.15], [-1.94, -7.6, 49.16], [-3.02, -9.49, 49.15], [-1.94, -11.36, 49.16], [3.5, -9.49, 49.15], [-0.47, -12.49, 47.06], [-0.47, -8.72, 47.06], [-3.73, -6.84, 47.06], [2.79, -6.84, 47.06], [1.01, -6.09, 44.97], [2.09, -4.2, 44.97], [1.01, -9.86, 44.97], [2.09, -7.96, 44.97], [-2.25, -7.98, 44.97], [-1.17, -6.08, 44.97], [4.27, -7.98, 44.97], [-1.17, -9.85, 44.97], [-0.46, -12.48, 42.88], [-0.46, -8.72, 42.88], [-3.72, -6.84, 42.88], [2.8, -6.84, 42.88], [1.32, -5.71, 40.79], [0.24, -7.61, 40.78], [1.32, -9.48, 40.79], [0.24, -11.37, 40.78], [-1.94, -7.6, 40.79], [-3.02, -9.49, 40.78], [-1.94, -11.36, 40.79], [3.5, -9.49, 40.78], [-0.47, -12.49, 38.69], [-0.47, -8.72, 38.69], [-3.73, -6.84, 38.69], [2.79, -6.84, 38.69], [0.85, -6.44, 36.2], [1.98, -4.58, 36.71], [0.94, -10.12, 36.75], [2.01, -8.21, 36.72], [-2.35, -8.25, 36.81], [-1.25, -6.35, 36.85], [4.21, -8.27, 36.83], [-1.25, -10.13, 36.77], [5.8, -10.1, 34.16], [-0.74, -8.95, 34.38], [-3.62, -6.54, 35.13], [1.72, -7.62, 33.88], [1.62, -5.16, 32.91], [1.37, -10.16, 32.93], [-0.15, -11.42, 33.74], [-2.63, -7.7, 32.94], [-2.97, -9.76, 32.49], [4.31, -8.06, 33.09], [3.11, -9.47, 31.89], [0.57, -14.56, 56.98], [-0.61, -6.05, 55.12], [-0.46, -1.3, 55.81], [3.09, -10.18, 55.18], [-4.51, -3.79, 55.11], [1.03, -13.74, 52.84], [2.1, -11.9, 53.5], [0.91, -2.45, 53.39], [-4.4, -4.41, 52.65], [4.35, -11.96, 53.39], [5.31, -10.01, 52.66], [-2.34, -4.53, 53.61], [-1.24, -2.62, 53.98], [-0.37, -4.06, 51.55], [-0.37, -1.1, 51.41], [2.73, -10.78, 51.27], [-2.94, -2.58, 51.55], [1.32, -13.24, 49.16], [-6.28, -3.84, 49.15], [-5.19, -5.71, 49.16], [0.24, -3.84, 49.15], [4.58, -11.36, 49.16], [-3.02, -1.96, 49.15], [-1.94, -3.83, 49.16], [-3.02, -5.73, 49.15], [-0.47, -4.96, 47.06], [-0.47, -1.2, 47.06], [2.79, -10.6, 47.06], [-3.73, -3.08, 47.06], [1.01, -13.62, 44.97], [2.09, -11.73, 44.97], [1.01, -2.33, 44.97], [-4.43, -4.2, 44.97], [4.27, -11.74, 44.97], [5.35, -9.85, 44.97], [-2.25, -4.21, 44.97], [-1.17, -2.32, 44.97], [-0.46, -4.96, 42.88], [-0.46, -1.2, 42.88], [2.8, -10.6, 42.88], [-3.72, -3.08, 42.88], [1.32, -13.24, 40.79], [-6.28, -3.84, 40.78], [-5.19, -5.71, 40.79], [0.24, -3.84, 40.78], [4.58, -11.36, 40.79], [-3.02, -1.96, 40.78], [-1.94, -3.83, 40.79], [-3.02, -5.73, 40.78], [-0.47, -4.96, 38.69], [-0.47, -1.2, 38.69], [2.79, -10.6, 38.69], [-3.73, -3.08, 38.69], [0.79, -13.99, 36.59], [1.89, -12.1, 36.78], [0.7, -2.8, 36.87], [-4.71, -4.61, 37.0], [4.08, -12.21, 36.76], [5.13, -10.26, 36.9], [-2.51, -4.53, 36.69], [-1.37, -2.72, 36.2], [-0.63, -6.21, 34.03], [-0.77, -1.48, 33.77], [3.11, -9.91, 34.97], [-4.88, -3.97, 34.29], [1.74, -12.45, 34.5], [-5.02, -6.34, 32.89], [-0.15, -3.93, 32.75], [3.68, -11.34, 32.83], [-3.35, -2.15, 33.09], [-2.09, -3.81, 34.16], [-3.01, -5.56, 32.81]], "relaxed_positions_A": [[-0.03, -7.54, 7.02], [-2.18, -8.78, 9.08], [-0.0, -5.02, 9.05], [2.19, -6.26, 10.7], [-2.19, -6.28, 10.73], [0.0, -7.52, 12.37], [-4.34, -7.52, 12.37], [0.0, -5.02, 14.73], [-2.17, -8.78, 14.73], [-2.17, -6.27, 17.08], [2.17, -6.27, 17.08], [-4.34, -7.52, 18.69], [0.0, -7.52, 18.69], [0.0, -5.02, 20.3], [-2.17, -8.78, 20.3], [2.17, -6.27, 22.65], [-2.17, -6.27, 22.65], [-0.0, -7.54, 25.02], [-4.31, -7.54, 24.99], [-2.17, -8.79, 26.69], [0.03, -5.01, 26.62], [2.17, -6.28, 28.2], [-2.15, -6.25, 28.22], [0.08, -7.57, 30.44], [-2.2, -3.78, 7.02], [-4.35, -5.02, 9.08], [4.34, -12.54, 9.05], [0.01, -2.5, 10.7], [2.15, -13.8, 10.73], [-2.17, -3.76, 12.37], [-6.52, -3.76, 12.37], [-2.17, -1.25, 14.73], [-4.34, -5.02, 14.73], [-4.34, -2.51, 17.08], [0.0, -2.51, 17.08], [-6.52, -3.76, 18.69], [-2.17, -3.76, 18.69], [-2.17, -1.25, 20.3], [-4.34, -5.02, 20.3], [0.0, -2.51, 22.65], [-4.34, -2.51, 22.65], [-2.15, -3.77, 24.97], [-6.49, -3.77, 24.93], [-4.33, -5.03, 26.61], [4.37, -12.52, 26.57], [0.02, -2.47, 28.15], [2.16, -13.76, 28.09], [-2.21, -3.57, 30.27], [2.14, -11.3, 7.02], [-0.0, -12.54, 9.08], [2.17, -8.78, 9.05], [4.36, -10.02, 10.7], [-0.02, -10.04, 10.73], [2.17, -11.29, 12.37], [-2.17, -11.29, 12.37], [2.17, -8.78, 14.73], [0.0, -12.54, 14.73], [0.0, -10.03, 17.08], [4.34, -10.03, 17.08], [-2.17, -11.29, 18.69], [2.17, -11.29, 18.69], [2.17, -8.78, 20.3], [0.0, -12.54, 20.3], [4.34, -10.03, 22.65], [0.0, -10.03, 22.65], [2.18, -11.26, 24.95], [4.32, -7.5, 24.98], [-0.01, -12.53, 26.51], [2.18, -8.79, 26.67], [4.39, -10.04, 28.14], [0.02, -10.1, 28.23], [0.08, -12.92, 30.54], [0.49, -7.15, 57.05], [-0.69, -13.69, 55.18], [-0.54, -8.95, 55.88], [-3.51, -6.54, 55.24], [1.92, -7.67, 55.17], [0.95, -6.34, 52.91], [2.01, -4.49, 53.57], [0.83, -10.09, 53.45], [2.04, -8.29, 52.72], [-2.25, -8.32, 53.46], [-1.29, -6.37, 52.73], [4.09, -8.41, 53.68], [-1.32, -10.26, 54.04], [-0.45, -11.71, 51.61], [-0.45, -8.74, 51.47], [-3.86, -7.14, 51.34], [3.5, -6.46, 51.62], [1.24, -5.83, 49.22], [0.16, -7.73, 49.21], [1.24, -9.6, 49.22], [0.16, -11.49, 49.21], [-2.02, -7.71, 49.22], [-3.1, -9.61, 49.21], [-2.02, -11.48, 49.22], [3.42, -9.61, 49.21], [-0.55, -12.6, 47.12], [-0.55, -8.84, 47.12], [-3.81, -6.96, 47.12], [2.71, -6.96, 47.12], [0.93, -6.21, 45.03], [2.01, -4.32, 45.03], [0.93, -9.98, 45.03], [2.01, -8.08, 45.03], [-2.33, -8.1, 45.03], [-1.25, -6.2, 45.03], [4.18, -8.1, 45.03], [-1.25, -9.96, 45.03], [-0.54, -12.6, 42.94], [-0.54, -8.84, 42.94], [-3.8, -6.96, 42.94], [2.71, -6.96, 42.94], [1.24, -5.83, 40.85], [0.16, -7.73, 40.85], [1.24, -9.6, 40.85], [0.16, -11.49, 40.85], [-2.02, -7.71, 40.85], [-3.1, -9.61, 40.85], [-2.02, -11.48, 40.85], [3.42, -9.61, 40.85], [-0.55, -12.6, 38.76], [-0.55, -8.84, 38.76], [-3.81, -6.96, 38.76], [2.71, -6.96, 38.76], [0.85, -6.42, 36.41], [1.94, -4.55, 36.78], [0.92, -10.14, 36.8], [1.99, -8.25, 36.71], [-2.38, -8.28, 36.81], [-1.3, -6.37, 36.82], [4.19, -8.28, 36.82], [-1.27, -10.15, 36.77], [5.79, -10.12, 34.1], [-0.81, -9.0, 34.38], [-3.72, -6.55, 35.14], [1.73, -7.62, 34.02], [1.58, -5.16, 33.0], [1.33, -10.04, 32.91], [-0.11, -11.44, 33.63], [-2.67, -7.68, 32.99], [-3.0, -9.78, 32.74], [4.31, -8.12, 33.09], [3.07, -9.41, 31.83], [0.49, -14.68, 57.05], [-0.69, -6.17, 55.18], [-0.54, -1.42, 55.88], [3.01, -10.3, 55.24], [-4.59, -3.91, 55.17], [0.95, -13.86, 52.91], [2.01, -12.02, 53.57], [0.83, -2.57, 53.45], [-4.48, -4.53, 52.72], [4.27, -12.08, 53.46], [5.23, -10.13, 52.73], [-2.42, -4.65, 53.68], [-1.32, -2.74, 54.04], [-0.45, -4.18, 51.61], [-0.45, -1.22, 51.47], [2.65, -10.9, 51.34], [-3.02, -2.7, 51.62], [1.24, -13.36, 49.22], [-6.36, -3.96, 49.21], [-5.27, -5.83, 49.22], [0.16, -3.96, 49.21], [4.5, -11.48, 49.22], [-3.1, -2.08, 49.21], [-2.02, -3.95, 49.22], [-3.1, -5.84, 49.21], [-0.55, -5.08, 47.12], [-0.55, -1.32, 47.12], [2.71, -10.72, 47.12], [-3.81, -3.2, 47.12], [0.93, -13.74, 45.03], [2.01, -11.85, 45.03], [0.93, -2.45, 45.03], [-4.51, -4.32, 45.03], [4.18, -11.86, 45.03], [5.27, -9.96, 45.03], [-2.33, -4.33, 45.03], [-1.25, -2.44, 45.03], [-0.54, -5.08, 42.94], [-0.54, -1.32, 42.94], [2.71, -10.72, 42.94], [-3.8, -3.2, 42.94], [1.24, -13.36, 40.85], [-6.36, -3.96, 40.85], [-5.27, -5.83, 40.85], [0.16, -3.96, 40.85], [4.5, -11.48, 40.85], [-3.1, -2.08, 40.85], [-2.02, -3.95, 40.85], [-3.1, -5.84, 40.85], [-0.55, -5.08, 38.76], [-0.55, -1.32, 38.76], [2.71, -10.72, 38.76], [-3.81, -3.2, 38.76], [0.8, -13.99, 36.54], [1.91, -12.11, 36.74], [0.64, -2.78, 36.9], [-4.72, -4.63, 36.98], [4.1, -12.2, 36.84], [5.14, -10.26, 36.88], [-2.53, -4.52, 36.68], [-1.4, -2.72, 36.19], [-0.66, -6.19, 34.17], [-0.76, -1.46, 33.65], [3.1, -10.02, 34.97], [-4.87, -3.96, 34.17], [1.76, -12.44, 34.45], [-5.0, -6.33, 32.84], [-0.15, -3.95, 32.77], [3.64, -11.29, 32.73], [-3.28, -2.1, 33.09], [-2.07, -3.79, 34.16], [-2.98, -5.55, 32.83]], "largest_force_eV_per_A": 0.026}, "notes_on_the_results": {"warnings": ["RbNdSe₂'s bare levels, and so the dipole, are those of its partly filled plane, and may be far from a real surface's. So may the line-up, where the crystals hardly bond.", "In the slab of AgCuS, the elements' potentials have shifted from the bulk's by amounts that differ by 0.59 eV, and their mean places its edges.", "Alone, the slab of AgCuS has states deep in its gap, as a face that isn't fully reconstructed does. Its bare levels, the dipole and the work may therefore be far from a real surface's, and so may the line-up where the crystals hardly bond.", "The joined cell has next to no gap in r²SCAN, so the offsets depend on how the states there are filled.", "The joined cell has rearranged, moving an atom of Rb in RbNdSe₂ by 2.7 Å and an atom of Cu in AgCuS by 2.2 Å, and another search could end elsewhere.", "Alone, the slab of RbNdSe₂ has rearranged, moving an atom of Rb by 2.7 Å, much as in the joined cell. Its bare levels are that slab's, and the work is measured against it.", "Alone, the slab of AgCuS has rearranged, moving an atom of Ag by 2.6 Å. Its bare levels are that slab's, and the work is measured against it."]}, "run_times": ["structure search with the learned potential PET-MAD and D3 (216 atoms): 808 s on 16 vCPUs (AMD EPYC).", "r²SCAN+rVV10 potentials and edges of a bulk crystal in our DFT code, 2 runs (4 to 6 atoms): 5 to 9 s each on 16 vCPUs (AMD EPYC).", "HSE06 band edges of a bulk crystal in our DFT code (4 atoms): 32 s on 16 vCPUs (AMD EPYC).", "HSE06 band edges of a bulk crystal in our DFT code (6 atoms): 13 s on 16 vCPUs (AMD EPYC).", "r²SCAN+rVV10 relaxation of a slab in our DFT code, 7 runs (72 to 216 atoms): 331 to 7,212 s each on 16 vCPUs (AMD EPYC, Intel Xeon).", "r²SCAN+rVV10 single point of a slab in our DFT code, 3 runs (216 atoms): 547 to 704 s each on 60 vCPUs (AMD EPYC).", "r²SCAN+rVV10 single point of a slab in our DFT code, 4 runs (72 to 144 atoms): 104 to 243 s each on 16 vCPUs (AMD EPYC)."]}